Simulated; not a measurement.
{"formula": "NaTlS2O7", "space_group": "P-1", "property": "band gap", "method": {"name": "HSE06, without phonons or spin–orbit coupling, but for the values that name the coupling", "program": "dft", "known_error": "In our tests on 56 compounds of Tl, Pb or Bi, HSE06 without spin–orbit coupling missed the measured gap by 0.5 eV on average, and was usually too wide."}, "notes": ["HSE06's band edges were sought on its k-mesh, at points where the ground state's bands lie at or near their edges, and where its own levels pointed to a narrower gap. So a place that symmetry doesn't fix is usually taken from those bands, and is only rough.", "The change that spin–orbit coupling makes to the gap is from HSE06 made self-consistent with it.", "In our tests on 16 gaps under 4 eV, HSE06 with the coupling was 0.2 eV narrower than measured on average, and it can be 1 eV narrower in an ionic crystal.", "Coordinates of k are in the reciprocal axes of the conventional cell."], "values": {"band_gap_eV": 6.31, "gap_type": "indirect", "valence_top_at": "near k = (0.36, −0.06, 0.23)", "conduction_bottom_at": "zone-boundary point k = (0.5, −0.5, 0)", "least_direct_gap_eV": 6.4, "least_direct_gap_at": "zone-boundary point k = (0.5, −0.5, 0)", "band_gap_with_spin_orbit_eV": 6.03, "least_direct_gap_with_spin_orbit_eV": 6.11}, "structure": {"cell": {"a": 5.955, "b": 7.274, "c": 7.587, "alpha": 100.46, "beta": 90.82, "gamma": 93.68}, "sites": [["Na", "2i", 0.2014, 0.1458, 0.3981], ["Tl", "2i", 0.2211, 0.2836, 0.9268], ["S", "2i", 0.2806, 0.6723, 0.4167], ["S", "2i", 0.2957, 0.7844, 0.8058], ["O", "2i", 0.0963, 0.8902, 0.8074], ["O", "2i", 0.1104, 0.8068, 0.4092], ["O", "2i", 0.2251, 0.4878, 0.3135], ["O", "2i", 0.2721, 0.6253, 0.6222], ["O", "2i", 0.2974, 0.6683, 0.9421], ["O", "2i", 0.4931, 0.25, 0.6027], ["O", "2i", 0.4958, 0.1046, 0.2042]], "relaxed_in": "r²SCAN", "starting_structure": "a guess, made by putting other elements into another crystal's structure, and relaxing or resizing it with learned potentials"}, "ground_state": {"method": "r²SCAN", "program": "dft", "energy_above_hull_meV_per_atom": 0, "band_gap_eV": 5.46, "band_gap_with_spin_orbit_eV": 5.16, "magnetic_order": "none"}, "run_times": {"this_property": ["HSE06 single point with band energies, 2 runs (22 atoms): 15 s (12 k-points, bands at 2 k-points) and 21 s (16 k-points, bands at 1 k-point) on 16 vCPUs (Intel Xeon).", "HSE06+SOC single point with band energies (22 atoms, 12 k-points, bands at 2 k-points): 3.1 min on 16 vCPUs (Intel Xeon).", "Together these used 59 vCPU-minutes."]}}